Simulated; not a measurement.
{"formula": "Ca3WN3", "space_group": "P6_3/m", "property": "Bader charges", "method": {"name": "r²SCAN, with Bader's analysis of the density", "program": "our DFT code", "known_error": "In our tests on over 100 crystals, our DFT code's and VASP's mean charges of an element differed by 0.01 e in the median, and by about 0.3 e at most, in perchlorates, where our DFT code's match a calculation with all the electrons."}, "notes": ["A Bader charge is not an oxidation state: in a salt it's usually smaller, and in an alloy it also counts how the atoms share the space.", "Our own script averages the atoms' charges, and gives any maximum of the density on a bond between two like atoms of a non-metal or metalloid to those atoms.", "Electrons between the atoms, as in an electride, count as an atom's unless the density has a maximum there.", "The values leave out spin–orbit coupling.", "The remaining notes are on the crystal's structure and ground state.", "r²SCAN can give a metal moments that are too large, or that the real one lacks, and can choose the wrong order."], "caution": "The crystal's structure or ground state is in some doubt; see the notes after the results.", "values": {"mean_charges_e": {"Ca": 1.42, "W": 1.19, "N": -1.78}, "mean_basin_volumes_Å3": {"Ca": 14.2, "W": 22.9, "N": 19.4}, "electrons_outside_the_atoms_per_formula_unit": 0.1}, "structure": {"cell": {"a": 7.565, "c": 5.079}, "sites": [["Ca", "6h", 0.3432, 0.1218, 0.25], ["W", "2c", "1/3", "2/3", 0.25], ["N", "6h", 0.1391, 0.7487, 0.25]], "relaxed_in": "r²SCAN", "starting_structure": "a guess, made by putting other elements into another crystal's structure, and relaxing or resizing it with learned potentials"}, "ground_state": {"method": "r²SCAN", "program": "our DFT code", "energy_above_hull_meV_per_atom": 73, "magnetic_order": "ferromagnetic", "kind_of_order_is_decided_in_this_method": false}, "notes_on_the_results": {"notes": ["The density has maxima away from the nuclei, whose 0.10 electrons per formula unit belong to no atom.", "The remaining notes are on the crystal's structure and ground state.", "Another structure of this formula, one built by analogy with a form of Ca₃CrN₃, in space group Cmcm, lies 51 meV per atom below the crystal."]}, "run_times": {"this_property": ["Our DFT code, r²SCAN single point with Bader charges (14 atoms, 490 k-points, spin-polarised): 26 s on 16 vCPUs (AMD EPYC)."]}}